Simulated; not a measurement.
{"series": "Adsorption of the methylaluminium chlorides on AlN(10-10), with one OH on each top Al and one H on each top N", "what_changes": "the number of Cl", "about": "These values are gathered from the members' own records, and the series may have further members that aren't given here. A pair of members is compared in the methods that have both. The methods disagree on it if two put it in opposite orders, each by more than any stated margin, and it's otherwise too close to tell if one is within that margin. Signs are counted likewise. A percentage is null where the mean size is within the margin. Agreement between methods doesn't show that they're right.", "quantities": [{"quantity": "adsorption energy, in eV", "methods_and_checks": ["Plane-wave PAW DFT, with one adsorbate in a periodic slab's cell. A learned potential proposed the poses, r²SCAN+rVV10 relaxed the best, and the other functionals took its lowest structure, which they relaxed again on metals and left as it was elsewhere, so another form may be lower in them. Each value is for the lowest structure found in which the adsorbate stays whole, counted from the clean slab and the free adsorbate, and is negative for binding. A member that reacted in every start, or in effect in its lowest structure, is missing. Reactions weren't searched for and no barrier was calculated, so a member with no remark on a lower product may be only metastable too. Members can also differ in their cell, as each one's coverage shows, and unlike surfaces in their slab's thickness and in how fully they're ended."], "members": [{"member": "AlMe3", "note": "1.1 per nm²; Al bonded to the surface's O at 1.91 Å; counted from a metastable form of the clean slab; counted from the monomer, though its vapour can be largely dimers; its class is unchecked against measurements", "r²SCAN+rVV10": -1.45, "rev-vdW-DF2": -1.22, "RPBE-D3": -1.15, "HSE06-D3": -1.5, "ωB97M-V": -1.4}, {"member": "AlMe2Cl", "note": "1.1 per nm²; Al bonded to the surface's O at 1.87 Å, hydrogen-bonded; counted from a metastable form of the clean slab; counted from the monomer, though its vapour can be largely dimers; its class is unchecked against measurements", "r²SCAN+rVV10": -1.81, "rev-vdW-DF2": -1.57, "RPBE-D3": -1.48, "HSE06-D3": -1.88, "ωB97M-V": -1.77}, {"member": "AlCl3", "note": "1.1 per nm²; Al bonded to the surface's O at 1.70 Å, hydrogen-bonded, with 1 O–H bond of the slab opened; counted from a metastable form of the clean slab; counted from the monomer, though its vapour can be largely dimers; its class is unchecked against measurements", "r²SCAN+rVV10": -2.29, "rev-vdW-DF2": -2.06, "RPBE-D3": -1.87, "HSE06-D3": -2.4, "ωB97M-V": -2.2}], "agreement": {"margin": 0.05, "all methods": {"on_each_member's_sign": {"agree": 3, "disagree": 0}, "on_each_pair's_order": {"agree": 3, "disagree": 0}}, "rev-vdW-DF2 against r²SCAN+rVV10": {"on_each_member's_sign": {"agree": 3, "disagree": 0}, "on_each_pair's_order": {"agree": 3, "disagree": 0}, "mean_difference": 0.233, "mean_absolute_difference_as_percent_of_the_mean_size": 12.6, "mean_absolute_difference_in_changes_between_members_as_percent_of_their_mean_size": 1.2}, "RPBE-D3 against r²SCAN+rVV10": {"on_each_member's_sign": {"agree": 3, "disagree": 0}, "on_each_pair's_order": {"agree": 3, "disagree": 0}, "mean_difference": 0.35, "mean_absolute_difference_as_percent_of_the_mean_size": 18.9, "mean_absolute_difference_in_changes_between_members_as_percent_of_their_mean_size": 14.3}, "HSE06-D3 against r²SCAN+rVV10": {"on_each_member's_sign": {"agree": 3, "disagree": 0}, "on_each_pair's_order": {"agree": 3, "disagree": 0}, "mean_difference": -0.0767, "mean_absolute_difference_as_percent_of_the_mean_size": 4.1, "mean_absolute_difference_in_changes_between_members_as_percent_of_their_mean_size": 7.1}, "ωB97M-V against r²SCAN+rVV10": {"on_each_member's_sign": {"agree": 3, "disagree": 0}, "on_each_pair's_order": {"agree": 3, "disagree": 0}, "mean_difference": 0.06, "mean_absolute_difference_as_percent_of_the_mean_size": 3.2, "mean_absolute_difference_in_changes_between_members_as_percent_of_their_mean_size": 6.0}}}]}